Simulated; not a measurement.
{"formula": "Cd2(SeO4)(OH)2", "space_group": "C2/c", "property": "effective masses", "method": {"name": "r²SCAN without spin–orbit coupling or phonons, as the bare bands' conductivity masses, averaged over each edge's carriers at 300 K", "program": "The DFT code and BoltzTraP2 26.3.1", "known_error": "In our tests against HSE06 with spin–orbit coupling, r²SCAN's mean masses were 8% off for the electrons of 12 semiconductors and 13% off for the holes of nine, which were mostly too light."}, "notes": ["A carrier's mass is the harmonic mean over directions.", "The distance to the next band is the least at one k-point, among the states within 0.1 eV of the edge.", "Coordinates of k are in the reciprocal axes of the conventional cell.", "The remaining notes are on the crystal's structure and ground state.", "The gap in r²SCAN is typically 20 to 30% too narrow, by our tests."], "values": {"electron_mass_mₑ": 0.38, "electron_masses_by_direction_mₑ": {"along b": 0.36, "normal to the ab plane": 0.38, "along a": 0.4}, "electron_density_of_states_mass_mₑ": 0.38, "effective_density_of_conduction_states_at_300_K_per_cm3": 5.8e+18, "conduction_bottom_at": "Γ", "distance_to_the_next_conduction_band_eV": 2.57, "hole_mass_mₑ": 1.9, "hole_masses_by_direction_mₑ": {"along b": 1.4, "at 2° from the normal to the bc plane": 2.2, "at 2° from c": 2.9}, "hole_density_of_states_mass_mₑ": 2.9, "effective_density_of_valence_states_at_300_K_per_cm3": 1.2e+20, "valence_top_at": "near k = (0.96, 0, −0.49)", "distance_to_the_next_valence_band_eV": 0.0}, "structure": {"cell": {"a": 12.019, "b": 7.857, "c": 6.476, "beta": 115.96}, "sites": [["Cd", "8f", 0.2465, 0.097, 0.1796], ["H", "8f", 0.0964, 0.1405, 0.6985], ["Se", "4e", 0, 0.3123, 0.25], ["O", "8f", 0.0448, 0.1942, 0.0909], ["O", "8f", 0.1165, 0.4342, 0.4206], ["O", "8f", 0.185, 0.1353, 0.7951]], "relaxed_in": "r²SCAN", "starting_structure": "a guess, made by putting other elements into another crystal's structure, and relaxing or resizing it with learned potentials"}, "ground_state": {"method": "r²SCAN", "program": "dft", "energy_above_hull_meV_per_atom": 0, "magnetic_order": "none"}, "run_times": {"this_property": ["r²SCAN single point with band energies, 6 runs (22 atoms, 36 k-points): from 9 s (bands at 56 k-points) to 27 s (bands at 320 k-points) on 16 vCPUs (Intel Xeon), summing to 1.8 min.", "r²SCAN single point with band energies (22 atoms, 36 k-points, bands at 1 k-point): 13 s on 4 vCPUs (Intel Xeon).", "BoltzTraP2, band interpolation and Boltzmann transport (22 atoms, 5 bands, 637 irreducible k-points): 28 s on 4 vCPUs (AMD EPYC).", "Together these used 32 vCPU-minutes."]}}